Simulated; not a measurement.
{"formula": "AcCrOTe2", "space_group": "C2/m", "property": "magnetic ground state among collinear orders", "method": {"name": "r²SCAN", "program": "dft", "known_error": "On metals of V to Ni other than oxides and halides in our tests, it told rightly whether a magnet has a net moment or is an antiferromagnet in 82 of 96, made strong magnets' net moments 14% too large on average, and gave moments to 13 of 22 that have no magnetic order."}, "notes": ["The moments are spins alone, and a site's is that within a sphere whose radius is about 0.4 of its atom's shortest bond.", "A label such as Cr1 counts that element's sites, in the structure's order.", "The values with spin–orbit coupling rest on a further run, with no atom moved and the spins started along c. All the others leave it out.", "Plain r²SCAN's moments in the antiferromagnetic metals that we tested were about right where the measured ones are large, but 1 to 2 μB too high where those are about 2 μB or less. Plain r²SCAN also gives moments, small or large, to many metals that have no magnetic order."], "caution": "Some of these results are doubtful; see the notes after them.", "values": {"magnetic_order": "antiferromagnetic", "kind_of_order_is_decided_in_this_method": true, "net_moment_μB_per_formula_unit": 0.0, "site_moments_μB": {"Cr1": [3.27, -3.27], "Cr2": [2.75, -2.75], "Te1": [0.11, -0.11], "Te2": [0.1, -0.1]}, "with_spin_orbit": {"sizes_of_spin_moments_μB": {"Cr": {"from": 2.76, "to": 3.27}}}, "without_it_on_the_same_k_points": {"sizes_of_spin_moments_μB": {"Cr": {"from": 2.74, "to": 3.27}}}, "list_of_orders": [{"order": "the ground state's order (spins opposed in none of the Cr1–Cr1 pairs at 4.21 Å, none of the Cr1–Cr2 pairs at 5.01 Å and all of the Cr1–Cr1 pairs at 6.56 Å)", "energy_meV_per_magnetic_atom": -14.8}, {"order": "parallel spins", "energy_meV_per_magnetic_atom": 0}, {"order": "spins opposed in none of the Cr1–Cr1 pairs at 4.21 Å, half of the Cr1–Cr2 pairs at 5.01 Å and all of the Cr1–Cr1 pairs at 6.56 Å", "energy_meV_per_magnetic_atom": 16.8}, {"order": "spins opposed in all of the Cr1–Cr1 pairs at 4.21 Å, half of the Cr1–Cr2 pairs at 5.01 Å and half of the Cr1–Cr1 pairs at 6.56 Å", "energy_meV_per_magnetic_atom": 46}]}, "structure": {"cell": {"a": 12.426, "b": 4.223, "c": 9.071, "beta": 89.72}, "sites": [["Cr", "2a", 0, 0, 0], ["Cr", "2d", 0, 0.5, 0.5], ["Ac", "4i", 0.2221, 0, 0.322], ["O", "4i", 0.3388, 0, 0.5515], ["Te", "4i", 0.0489, 0, 0.6992], ["Te", "4i", 0.3601, 0, 0.9738]], "relaxed_in": "r²SCAN", "starting_structure": "a guess, made by putting other elements into another crystal's structure, and relaxing or resizing it with learned potentials"}, "ground_state": {"method": "r²SCAN", "program": "dft", "energy_above_hull_meV_per_atom": 17}, "notes_on_the_results": {"notes": ["By their coarse meshes of k-points, the list's energies can be several meV off.", "Spins are parallel out to 5.00 Å, and opposed in all of the Cr1–Cr1 pairs at 6.56 Å and in all of the Cr2–Cr2 pairs at 6.56 Å. The spins form alternating (100) layers, 6.2 Å apart.", "This is the lowest state found from eight collinear starts. The list's distances and energies, per Cr, are from rougher runs with fewer k-points, on the structure relaxed from parallel spins. With the two compared states relaxed and with the full k-points, this state lies 15.6 meV per Cr below parallel spins. The list leaves out further states, from +26 up."]}}